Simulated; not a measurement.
{"material": "I4/m CsAgO(110) on Pbcn MgTe₂O₅(010)", "family": "junctions of semiconductors and insulators", "design": {"substrate": "MgTe2O5", "film": "CsAgO", "fit": 1}, "method": "One abrupt interface between two stoichiometric slabs in vacuum, at 0 K, with the film strained to the substrate. Indices are on the axes of each space group's standard setting. Each crystal was relaxed beforehand in r²SCAN+rVV10 in VASP. The learned potential PET-MAD ranked its faces and endings, and with D3 chose the arrangement, and but for magnetic metals and some other magnets set the film's thinning and inner displacements and each slab's far face, which DFT holds as they are. r²SCAN+rVV10 in our DFT code (PAW, 480 eV, dipole correction) relaxed up to 6 Å on each side of the interface, and the same atoms of each slab alone, for up to three pairs of endings. The values are those of the pair with the highest work of separation less the cost of its two cuts, which is the potential's less what the bare slabs gain in DFT. Band edges are those of the unstrained bulk crystals in HSE06, plus any spin–orbit shift from r²SCAN in VASP, lined up by the atoms' potentials in each slab's middle, and followed to the interface along any field there.", "check_against_measurements": {"summary": "The valence offsets were compared with published measurements on 103 pairs, whatever face was measured, and the conduction offsets on 40, many of them derived from measured gaps. They were 0.91 and 0.93 eV off (root mean square). Half of the valence offsets were within 0.38 eV, but 19 missed by over 1 eV, and the worst by 3.9 eV. Sorted afterwards, those with a face that is said to be made neutral by a partly filled plane, or with a warning of a field, did no better than predicting no change, and those with a gap of over 6 eV were about 1.2 eV off. The work and the dipole are unchecked. About a fifth of the library was added after this comparison: most of its magnets, ordered alloys and semimetals, every crystal of over 24 atoms, and those with Pr, Nd or a noble gas.", "properties": {"valence offset": {"bar": "missed, with a mean error in a change of 0.92 eV, against a bar of 0.35 and 1.76 for predicting no change", "least_change_taken_as_resolved": "0.95 eV"}, "conduction offset": {"bar": "missed, with a mean error in a change of 0.70 eV, against a bar of 0.35 and 1.42 for predicting no change", "least_change_taken_as_resolved": "0.95 eV"}}}, "known_limit": "Our DFT code often warns that a k-mesh, which is shifted off Γ, lacks the crystal's symmetry. For 107 bulk crystals with that warning, the HSE06 gaps were within 0.1 eV of VASP's. Its effect on the slabs is untested.", "warnings": ["Only those faces of MgTe₂O₅ that have small cells were tried, so it may have one of lower energy.", "Nothing tests how far the two crystals would react in time, or whether this interface could be grown. Other faces, endings or oxygen contents can give very different values."], "substrate": {"formula": "MgTe2O5", "space_group": "Pbcn", "lattice_lengths_A": [7.217, 10.587, 5.939], "face": "(010)", "cells_in_the_ending": 1, "outer_planes_before_relaxing": "MgO₃, Te₂ at 1.0 Å, O₂ at 1.6 Å, O₂ at 2.5 Å", "on_the_relaxed_bare_face": "each element's outermost atom lies at a depth of 0.0 Å for O, 0.4 Å for Mg and 1.0 Å for Te", "hse06_gap_eV": 3.27, "r2scan_rvv10_gap_without_spin_orbit_coupling_eV": 2.68, "spin_orbit_coupling_included": true, "bare_ionisation_energy_eV": 6.4, "bare_electron_affinity_eV": 3.13}, "film": {"formula": "CsAgO", "space_group": "I4/m", "lattice_lengths_A": [10.12, 10.12, 6.149], "face": "(110)", "cells_in_the_ending": 1, "outer_planes_before_relaxing": "Cs₂AgO₂, Ag₂ at 2.2 Å", "on_the_relaxed_bare_face": "each element's outermost atom lies at a depth of 0.0 Å for Cs, 0.4 Å for Ag and 0.4 Å for O", "note": "The lattice lengths are the unstrained crystal's, and the bare levels the strained film's.", "hse06_gap_eV": 2.73, "r2scan_rvv10_gap_without_spin_orbit_coupling_eV": 1.8, "spin_orbit_coupling_included": true, "bare_ionisation_energy_eV": 3.67, "bare_electron_affinity_eV": 0.94}, "fit": "2 cells of CsAgO(110) on 2 of MgTe₂O₅(010), with [001] along [001], in 85.7 Å² and 200 atoms; the film is strained by +0.9% and −3.4% in the plane and +1.3% along its normal", "values": {"valence_offset_eV": 0.07, "conduction_offset_eV": -0.46, "work_of_separation_J_per_m2": 0.61, "shortest_distance_across_A": 2.0, "interface_dipole_eV": -2.65, "alignment": "between types I and II, as the two valence edges are nearly level"}, "standard_errors": {}, "definitions": {"valence_offset_eV": "The film's valence edge less the substrate's.", "conduction_offset_eV": "The film's conduction edge less the substrate's.", "work_of_separation_J_per_m2": "The energy to part the interface into two relaxed slabs, with the film still strained.", "shortest_distance_across_A": "The shortest distance between an atom of the substrate and one of the film.", "interface_dipole_eV": "How far joining raises the film's levels against the substrate's, from where a common vacuum level puts them."}, "search": ["the learned potential PET-MAD, with D3's dispersion, relaxed 32 placings, and has a work of separation of 0.62 J/m² for this one", "MgTe₂O₅ ends, before relaxing and in one cell of its face, in MgO₃, Te₂ at 1.0 Å, O₂ at 1.6 Å, O₂ at 2.5 Å", "CsAgO ends, before relaxing and in one cell of its face, in Cs₂AgO₂, Ag₂ at 2.2 Å"], "other_endings": [], "bonding": "shortest distance across 2.00 Å (O–Mg, the film's atom first); contacts within 1.17 times their covalent radii and 0.7 Å of both atoms' shortest: O–Mg 2.3 per nm² at 2.00–2.03 Å, Cs–O 8.2 per nm² at 2.75–3.14 Å, Ag–Te 1.2 per nm² at 3.25 Å", "structure": {"cell_A": [[5.939, 0.0, 0.0], [0.0, 14.434, 0.0], [0.0, 0.0, 56.0]], "symbols": "Mg O O O Te Te O O O O Te Te O O O Mg Mg O O O Te Te O O O O Te Te O O O Mg Mg O O O Te Te O O O O Te Te O O O Mg Mg O O O Te Te O O O O Te Te O O O Mg Mg O O O Te Te O O O O Te Te O O O Mg Mg O O O Te Te O O O O Te Te O O O Mg Mg O O O Te Te O O O O Te Te O O O Mg Mg O O O Te Te O O O O Te Te O O O Mg Cs Cs O Ag O Ag Ag O Ag O Cs Cs Cs Cs O Ag O Ag Ag O Ag O Cs Cs Cs Cs O Ag O Ag Ag O Ag O Cs Cs Cs Cs O Ag O Ag Ag O Ag O Cs Cs Cs Cs O Ag O Ag Ag O Ag O Cs Cs Cs Cs O Ag O Ag Ag O Ag O Cs Cs", "substrate_atoms": 128, "positions_from_the_learned_potential_A": [[4.45, 0.01, 7.64], [1.48, 3.61, 7.33], [2.89, 6.09, 7.29], [0.07, 1.14, 7.28], [2.93, 4.53, 8.29], [0.04, 2.69, 8.3], [5.0, 5.82, 8.9], [3.91, 1.41, 8.91], [1.91, 4.99, 9.83], [1.05, 2.22, 9.83], [0.03, 6.26, 10.45], [2.94, 0.96, 10.45], [5.67, 4.67, 11.38], [3.24, 2.55, 11.39], [4.46, 0.01, 11.38], [1.48, 3.61, 11.44], [4.45, 3.61, 12.67], [1.48, 0.0, 12.73], [0.3, 2.53, 12.77], [2.67, 4.68, 12.77], [0.03, 0.96, 13.72], [2.94, 6.26, 13.72], [4.06, 2.23, 14.24], [4.85, 4.99, 14.24], [1.09, 1.38, 15.2], [1.88, 5.84, 15.2], [3.0, 2.65, 15.73], [5.9, 4.57, 15.73], [3.26, 1.07, 16.67], [5.64, 6.14, 16.67], [4.45, 3.61, 16.72], [1.48, 0.0, 16.77], [4.45, 0.0, 17.97], [1.48, 3.61, 18.02], [2.67, 6.14, 18.07], [0.3, 1.07, 18.07], [2.94, 4.57, 19.01], [0.03, 2.65, 19.01], [4.85, 5.84, 19.54], [4.06, 1.38, 19.54], [1.88, 4.99, 20.5], [1.09, 2.23, 20.5], [5.9, 6.26, 21.02], [3.0, 0.96, 21.02], [5.64, 4.68, 21.97], [3.26, 2.53, 21.97], [4.45, 0.0, 22.01], [1.48, 3.61, 22.06], [4.45, 3.59, 23.28], [1.54, 14.4, 23.42], [0.33, 2.52, 23.4], [2.63, 4.67, 23.46], [0.07, 0.95, 24.38], [2.95, 6.27, 24.37], [4.01, 2.2, 24.75], [4.93, 4.93, 24.84], [1.1, 1.37, 25.9], [1.9, 6.0, 25.92], [3.22, 2.56, 26.41], [0.18, 4.46, 26.22], [3.43, 0.88, 27.14], [5.73, 5.83, 27.41], [4.87, 3.25, 27.22], [1.64, 14.37, 27.3], [4.45, 7.22, 7.64], [1.48, 10.83, 7.33], [2.89, 13.31, 7.29], [0.07, 8.36, 7.28], [2.93, 11.75, 8.29], [0.04, 9.91, 8.3], [5.0, 13.04, 8.9], [3.91, 8.63, 8.91], [1.91, 12.21, 9.83], [1.05, 9.44, 9.83], [0.03, 13.47, 10.45], [2.94, 8.18, 10.45], [5.67, 11.89, 11.38], [3.24, 9.76, 11.39], [4.46, 7.22, 11.38], [1.48, 10.82, 11.44], [4.45, 10.83, 12.67], [1.48, 7.22, 12.73], [0.3, 9.75, 12.77], [2.67, 11.9, 12.77], [0.03, 8.18, 13.72], [2.94, 13.47, 13.72], [4.06, 9.45, 14.24], [4.85, 12.2, 14.24], [1.09, 8.59, 15.2], [1.88, 13.06, 15.2], [3.0, 9.87, 15.73], [5.9, 11.79, 15.73], [3.26, 8.29, 16.67], [5.64, 13.36, 16.67], [4.45, 10.83, 16.72], [1.48, 7.22, 16.77], [4.45, 7.22, 17.97], [1.48, 10.83, 18.02], [2.67, 13.36, 18.07], [0.3, 8.29, 18.07], [2.94, 11.79, 19.01], [0.03, 9.87, 19.01], [4.85, 13.06, 19.54], [4.06, 8.59, 19.54], [1.88, 12.2, 20.5], [1.09, 9.45, 20.5], [5.9, 13.47, 21.02], [3.0, 8.18, 21.02], [5.64, 11.9, 21.97], [3.26, 9.75, 21.97], [4.45, 7.22, 22.01], [1.48, 10.83, 22.06], [4.47, 10.82, 23.23], [1.55, 7.29, 23.42], [0.27, 9.74, 23.34], [2.71, 11.87, 23.4], [5.84, 8.16, 24.25], [3.01, 13.44, 24.36], [3.95, 9.34, 24.72], [4.99, 12.12, 24.8], [0.63, 8.67, 25.9], [2.06, 12.94, 25.91], [2.84, 9.91, 26.13], [5.84, 11.74, 26.43], [2.87, 8.47, 27.29], [5.75, 13.4, 27.23], [4.2, 10.9, 27.18], [1.06, 7.4, 27.37], [2.7, 6.87, 48.71], [5.67, 4.28, 48.72], [5.67, 7.13, 48.26], [2.7, 1.97, 48.27], [2.7, 4.02, 48.25], [5.67, 7.12, 46.22], [2.69, 4.04, 46.21], [5.67, 7.14, 44.17], [5.67, 9.18, 44.16], [2.69, 4.01, 44.16], [2.7, 6.97, 44.01], [5.66, 4.18, 44.0], [5.67, 6.96, 41.19], [2.69, 4.17, 41.18], [2.7, 7.14, 41.03], [5.67, 1.96, 41.03], [5.66, 4.0, 41.01], [2.7, 7.12, 38.98], [5.66, 4.02, 38.96], [2.7, 7.14, 36.93], [2.7, 9.18, 36.91], [5.66, 4.01, 36.92], [5.67, 6.97, 36.76], [2.69, 4.18, 36.75], [2.7, 6.96, 33.94], [5.66, 4.17, 33.93], [5.74, 7.09, 33.34], [2.68, 1.89, 33.68], [2.7, 3.93, 33.88], [0.31, 7.39, 31.36], [2.71, 4.0, 31.83], [0.7, 7.66, 29.32], [0.02, 9.59, 29.53], [2.75, 4.03, 29.82], [3.56, 6.79, 29.39], [5.73, 4.1, 29.89], [5.67, 14.09, 48.71], [2.7, 11.5, 48.72], [2.7, 14.35, 48.26], [5.67, 9.19, 48.27], [5.67, 11.24, 48.25], [2.7, 14.33, 46.22], [5.66, 11.25, 46.21], [2.7, 14.35, 44.17], [2.7, 1.96, 44.16], [5.66, 11.22, 44.16], [5.67, 14.19, 44.01], [2.69, 11.39, 44.0], [2.7, 14.18, 41.19], [5.66, 11.39, 41.18], [5.67, 14.35, 41.03], [2.7, 9.18, 41.03], [2.69, 11.22, 41.01], [5.67, 14.34, 38.98], [2.69, 11.24, 38.96], [5.67, 14.35, 36.93], [5.67, 1.96, 36.91], [2.69, 11.22, 36.92], [2.7, 14.19, 36.76], [5.66, 11.39, 36.75], [5.67, 14.18, 33.94], [2.69, 11.39, 33.93], [2.63, 14.3, 33.42], [5.69, 9.11, 33.67], [5.66, 11.15, 33.92], [2.16, 14.41, 31.42], [5.64, 11.34, 31.88], [1.85, 0.05, 29.32], [2.34, 2.06, 29.52], [5.56, 11.55, 29.89], [4.99, 14.39, 29.68], [2.67, 11.51, 29.56]], "relaxed_positions_A": [[4.45, 0.01, 7.64], [1.48, 3.61, 7.33], [2.89, 6.09, 7.29], [0.07, 1.14, 7.28], [2.93, 4.53, 8.29], [0.04, 2.69, 8.3], [5.0, 5.82, 8.9], [3.91, 1.41, 8.91], [1.91, 4.99, 9.83], [1.05, 2.22, 9.83], [0.03, 6.26, 10.45], [2.94, 0.96, 10.45], [5.67, 4.67, 11.38], [3.24, 2.55, 11.39], [4.46, 0.01, 11.38], [1.48, 3.61, 11.44], [4.45, 3.61, 12.67], [1.48, 0.0, 12.73], [0.3, 2.53, 12.77], [2.67, 4.68, 12.77], [0.03, 0.96, 13.72], [2.94, 6.26, 13.72], [4.06, 2.23, 14.24], [4.85, 4.99, 14.24], [1.09, 1.38, 15.2], [1.88, 5.84, 15.2], [3.0, 2.65, 15.73], [5.9, 4.57, 15.73], [3.26, 1.07, 16.67], [5.64, 6.14, 16.67], [4.45, 3.61, 16.72], [1.48, 0.0, 16.77], [4.45, 0.0, 17.97], [1.48, 3.61, 18.02], [2.67, 6.14, 18.07], [0.3, 1.07, 18.07], [2.94, 4.57, 19.01], [0.03, 2.65, 19.01], [4.85, 5.84, 19.54], [4.06, 1.38, 19.54], [1.88, 4.99, 20.5], [1.09, 2.23, 20.5], [5.9, 6.26, 21.02], [3.0, 0.96, 21.02], [5.64, 4.68, 21.97], [3.26, 2.53, 21.97], [4.45, 0.0, 22.01], [1.48, 3.61, 22.06], [4.45, 3.59, 23.29], [1.54, 14.4, 23.42], [0.33, 2.52, 23.4], [2.64, 4.68, 23.45], [0.07, 0.95, 24.38], [2.94, 6.27, 24.36], [4.02, 2.2, 24.76], [4.93, 4.92, 24.85], [1.1, 1.37, 25.89], [1.88, 5.99, 25.89], [3.23, 2.55, 26.43], [0.17, 4.46, 26.22], [3.44, 0.86, 27.13], [5.71, 5.83, 27.4], [4.87, 3.24, 27.23], [1.63, 14.37, 27.31], [4.45, 7.22, 7.64], [1.48, 10.83, 7.33], [2.89, 13.31, 7.29], [0.07, 8.36, 7.28], [2.93, 11.75, 8.29], [0.04, 9.91, 8.3], [5.0, 13.04, 8.9], [3.91, 8.63, 8.91], [1.91, 12.21, 9.83], [1.05, 9.44, 9.83], [0.03, 13.47, 10.45], [2.94, 8.18, 10.45], [5.67, 11.89, 11.38], [3.24, 9.76, 11.39], [4.46, 7.22, 11.38], [1.48, 10.82, 11.44], [4.45, 10.83, 12.67], [1.48, 7.22, 12.73], [0.3, 9.75, 12.77], [2.67, 11.9, 12.77], [0.03, 8.18, 13.72], [2.94, 13.47, 13.72], [4.06, 9.45, 14.24], [4.85, 12.2, 14.24], [1.09, 8.59, 15.2], [1.88, 13.06, 15.2], [3.0, 9.87, 15.73], [5.9, 11.79, 15.73], [3.26, 8.29, 16.67], [5.64, 13.36, 16.67], [4.45, 10.83, 16.72], [1.48, 7.22, 16.77], [4.45, 7.22, 17.97], [1.48, 10.83, 18.02], [2.67, 13.36, 18.07], [0.3, 8.29, 18.07], [2.94, 11.79, 19.01], [0.03, 9.87, 19.01], [4.85, 13.06, 19.54], [4.06, 8.59, 19.54], [1.88, 12.2, 20.5], [1.09, 9.45, 20.5], [5.9, 13.47, 21.02], [3.0, 8.18, 21.02], [5.64, 11.9, 21.97], [3.26, 9.75, 21.97], [4.45, 7.22, 22.01], [1.48, 10.83, 22.06], [4.47, 10.82, 23.25], [1.55, 7.29, 23.4], [0.27, 9.73, 23.34], [2.71, 11.87, 23.4], [5.85, 8.15, 24.25], [3.0, 13.44, 24.37], [3.96, 9.34, 24.74], [4.99, 12.11, 24.83], [0.64, 8.66, 25.89], [2.04, 12.94, 25.9], [2.85, 9.91, 26.14], [5.82, 11.74, 26.46], [2.88, 8.46, 27.28], [5.74, 13.4, 27.24], [4.19, 10.9, 27.19], [1.05, 7.39, 27.38], [2.7, 6.87, 48.66], [5.67, 4.28, 48.66], [5.67, 7.13, 48.21], [2.7, 1.97, 48.22], [2.7, 4.02, 48.2], [5.67, 7.11, 46.17], [2.69, 4.03, 46.16], [5.66, 7.13, 44.12], [5.66, 9.18, 44.1], [2.69, 4.0, 44.11], [2.69, 6.97, 43.95], [5.66, 4.17, 43.94], [5.67, 6.96, 41.13], [2.69, 4.17, 41.13], [2.7, 7.13, 40.97], [5.66, 1.96, 40.97], [5.65, 4.0, 40.95], [2.7, 7.12, 38.92], [5.66, 4.02, 38.91], [2.69, 7.13, 36.87], [2.69, 9.18, 36.85], [5.66, 4.0, 36.86], [5.66, 6.97, 36.7], [2.69, 4.17, 36.7], [2.7, 6.96, 33.89], [5.66, 4.17, 33.88], [5.73, 7.08, 33.34], [2.67, 1.87, 33.66], [2.69, 3.91, 33.84], [0.3, 7.38, 31.36], [2.7, 3.98, 31.79], [0.7, 7.65, 29.32], [0.05, 9.59, 29.54], [2.73, 4.07, 29.78], [3.54, 6.84, 29.43], [5.69, 4.11, 29.89], [5.67, 14.08, 48.66], [2.7, 11.5, 48.66], [2.7, 14.35, 48.21], [5.67, 9.18, 48.22], [5.67, 11.24, 48.2], [2.7, 14.33, 46.17], [5.66, 11.25, 46.16], [2.69, 14.35, 44.12], [2.69, 1.96, 44.1], [5.66, 11.22, 44.11], [5.66, 14.18, 43.95], [2.69, 11.39, 43.94], [2.7, 14.17, 41.13], [5.66, 11.39, 41.13], [5.67, 14.35, 40.97], [2.69, 9.17, 40.97], [2.68, 11.22, 40.95], [5.67, 14.34, 38.92], [2.69, 11.23, 38.91], [5.66, 14.35, 36.87], [5.66, 1.96, 36.85], [2.69, 11.22, 36.86], [2.69, 14.18, 36.7], [5.66, 11.39, 36.7], [5.67, 14.17, 33.89], [2.69, 11.39, 33.88], [2.63, 14.28, 33.43], [5.68, 9.11, 33.64], [5.66, 11.14, 33.88], [2.18, 14.41, 31.42], [5.64, 11.34, 31.84], [1.86, 0.06, 29.33], [2.34, 2.09, 29.52], [5.58, 11.57, 29.85], [5.0, 14.43, 29.67], [2.69, 11.52, 29.6]], "largest_force_eV_per_A": 0.03}, "run_times": ["structure search with the learned potential PET-MAD and D3 (200 atoms): 603 s on 16 vCPUs (AMD EPYC).", "r²SCAN+rVV10 potentials and edges of a bulk crystal in our DFT code, 2 runs (12 to 32 atoms): 8 s each on 16 vCPUs (AMD EPYC).", "HSE06 band edges of a bulk crystal in our DFT code (32 atoms): 12 s on 60 vCPUs (AMD EPYC).", "HSE06 band edges of a bulk crystal in our DFT code (12 atoms): 19 s on 16 vCPUs (AMD EPYC).", "r²SCAN+rVV10 relaxation of a slab in our DFT code, 3 runs (72 to 200 atoms): 157 to 1,026 s each on 16 vCPUs (Intel Xeon).", "r²SCAN+rVV10 single point of a slab in our DFT code, 3 runs (72 to 200 atoms): 62 to 391 s each on 16 vCPUs (Intel Xeon)."]}